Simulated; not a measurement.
{"property": "ideal tensile strength", "host": "NiAl3", "host_structure": "cementite-type", "load": "tension along [1 0 0]", "series": ["Ideal strengths of cementite-type NiAl3", "The ideal strength of cementite-type crystals in tension along [1 0 0]"], "definition": "The crystal is stretched along [1 0 0], which is z, with its atoms and the other five stresses relaxed. The x axis is along [0 1 0]. The ideal strength is the first peak of the true stress against the engineering strain, along a path that keeps the cell's periodicity and the symmetry that the load leaves. It is an upper bound for a crystal with no defects, and real ones usually fail far below it.", "method": "r²SCAN, PBEsol and RPBE each relaxed the crystal and followed its own path, in VASP 6.6.1 (a patched build), in a cell of 16 atoms with 432 k-points and Methfessel–Paxton smearing of 0.2 eV. All values are from plane waves to 600 eV and the PAW datasets Ni_sv_GW and Al. Stresses were corrected for the basis's Pulay stress. An optimiser of ours relaxed whatever the load's symmetry leaves free, until what was left should change the stress by about 1% or 0.02 GPa, though a point, even the peak, can be some 6% high where the crystal is about to give way. The highest point was then nudged, within that symmetry, and relaxed again more tightly. A fall of under 2% or 0.12 GPa isn't counted as a peak. The peak is the highest calculated point, so its strain can be off by half a step, and its stress can be about 2% low. The runs had no spin, and at the highest stress a start from parallel moments found no lower state. r²SCAN's path was tested near its highest stress, and further back if it was unstable there. The test took the phonons by finite displacements (Phonopy), at Γ alone, and long waves in every direction from the elastic constants under that stress. It misses instabilities at other wavevectors, and any that has healed by that strain. Wavevectors are in the conventional cell's reciprocal vectors. There is no spin–orbit coupling, zero-point motion or temperature.", "known_errors": "On the cases calculated so far, the main method missed its check against published measurements, most of them taken from abstracts or at second hand: the limit in tension should be at least the strength of the best whiskers, nanowires and sheets, and was 2.4 times that at the median of 31 axes. But it was over 10% below in 5, mostly fcc metals along [1 1 0], whose measurements are themselves doubtful. Over all, the order was right in 84% of the pairs whose measurements differ by over 30%. In a sample of cases, a finer k-mesh with less smearing moved most peaks by under 1%, but several metals' by up to 7%. Where a curve pauses, the mesh can also decide whether that pause counts as the first peak, and so change the value severalfold. Single points in a second code, our DFT code, on the same structures gave most peak stresses within 2%, and all over 1 GPa within 6%. A metal's first slope is less certain than its peak. ", "peak_stress_GPa": {"r2SCAN": 13.3, "PBEsol": 12.1, "RPBE": 10.6}, "agreement": "The methods span 2.7 GPa, or 23% of their mean size.", "strain_at_the_peak_percent": {"r2SCAN": 12.5, "PBEsol": 12.5, "RPBE": 11.4}, "how_the_path_ends": {"r2SCAN, PBEsol and RPBE": "The stress passes through a smooth peak."}, "earlier_instability": "In r²SCAN no tested phonon or long wave is clearly unstable at a strain of 10.0%, where the stress is 98% of its highest.", "peak_stress_over_modulus_under_this_load_r2SCAN": 0.08, "unstrained_crystal": {"space_group": "Pnma (62)", "conventional_cell_to_which_the_indices_refer": {"r2SCAN": {"a_ang": 6.576, "b_ang": 7.302, "c_ang": 4.758}, "PBEsol": {"a_ang": 6.574, "b_ang": 7.325, "c_ang": 4.777}, "RPBE": {"a_ang": 6.663, "b_ang": 7.445, "c_ang": 4.846}}, "modulus_under_this_load_from_the_elastic_constants_r2SCAN_GPa": 166, "the_same_from_a_parabola_through_the_path's_first_three_points_r2SCAN_GPa": 174, "structure_r2SCAN": {"cell_ang": [[0.0, 0.0, 6.576], [7.302, 0.0, 0.0], [0.0, 4.758, 0.0]], "atoms_ang": ["Ni 1.825 4.492 5.723", "Ni 5.476 2.113 4.142", "Ni 5.476 0.266 0.853", "Ni 1.825 2.645 2.435", "Al 1.825 1.980 0.062", "Al 5.476 4.359 3.227", "Al 5.476 2.777 6.515", "Al 1.825 0.399 3.350", "Al 0.413 4.118 1.123", "Al 6.889 1.740 2.166", "Al 4.064 0.639 5.454", "Al 3.238 3.018 4.411", "Al 6.889 0.639 5.454", "Al 0.413 3.018 4.411", "Al 3.238 4.118 1.123", "Al 4.064 1.740 2.166"]}}, "path_r2SCAN": {"columns": ["strain_percent", "stress_GPa", "energy_meV_per_atom", "volume_change_percent", "strain_along_x_percent", "strain_along_y_percent", "the_Ni–Al_bond_that_stretches_most_ang"], "rows": ["0.0 | -0.02 | 0.0 | 0.0 | 0.0 | 0.0 | 2.465", "1.0 | 1.72 | 0.8 | 0.5 | -0.3 | -0.3 | 2.483", "2.5 | 4.32 | 4.8 | 1.2 | -0.6 | -0.7 | 2.514", "5.0 | 8.25 | 18.6 | 2.5 | -1.1 | -1.4 | 2.573", "7.5 | 11.4 | 40.0 | 3.7 | -1.5 | -2.1 | 2.645", "10.0 | 13.0 | 66.3 | 4.7 | -1.9 | -3.0 | 2.727", "12.5 | 13.3 | 94.0 | 5.5 | -2.3 | -4.0 | 2.819", "15.0 | 12.8 | 121.3 | 6.3 | -2.8 | -4.9 | 2.922"]}, "tests_of_stability_r2SCAN": {"columns": ["strain_percent", "lowest_phonon", "stiffness_of_the_softest_long_wave_GPa"], "rows": ["10.0 | 2.11 THz at Γ | 17.0"]}, "path_PBEsol_strain_percent_and_stress_GPa": "0.0 0.01; 1.0 1.57; 2.5 4.04; 5.0 7.77; 7.5 10.6; 10.0 12.0; 12.5 12.1; 15.0 11.7", "path_RPBE_strain_percent_and_stress_GPa": "0.0 0.0; 1.0 1.34; 2.5 3.48; 5.0 6.9; 7.5 9.37; 10.0 10.6; 11.4 10.6; 12.5 10.6; 13.8 10.4; 15.0 10.1", "at_the_highest_stress_r2SCAN": {"space_group": "Pnma (62)", "stresses_xx_yy_zz_yz_xz_xy_GPa_tension_positive": [0.01, 0.01, 13.3, 0.0, 0.0, 0.0], "bonds_in_the_cell_with_their_lengths_unstrained_and_here_ang": ["4 Ni–Al: 2.46 to 2.82", "8 Al–Al: 2.83 to 2.98", "8 Ni–Al: 2.46 to 2.56", "4 Al–Al: 2.71 to 2.81", "8 Ni–Al: 2.43 to 2.48", "4 Ni–Al: 2.43 to 2.45", "8 Al–Al: 2.73 to 2.75", "2 more sets", "8 Ni–Al: 2.43 to 2.40", "4 Al–Al: 2.82 to 2.70", "4 Ni–Al: 2.67 to 2.51"], "structure": {"cell_ang": [[0.0, 0.0, 7.398], [7.13, 0.0, 0.0], [0.0, 4.568, 0.0]], "atoms_ang": ["Ni 1.783 4.240 6.455", "Ni 5.348 1.956 4.643", "Ni 5.348 0.328 0.943", "Ni 1.783 2.612 2.756", "Al 1.783 1.925 0.022", "Al 5.348 4.209 3.677", "Al 5.348 2.642 7.377", "Al 1.783 0.358 3.721", "Al 0.433 4.023 1.223", "Al 6.697 1.739 2.477", "Al 3.998 0.545 6.176", "Al 3.132 2.829 4.922", "Al 6.697 0.545 6.176", "Al 0.433 2.829 4.922", "Al 3.132 4.023 1.223", "Al 3.998 1.739 2.477"]}}, "run_times": ["r²SCAN relaxation of the crystal, in VASP (16 atoms): 3,705 s on 32 vCPUs (AMD EPYC).", "r²SCAN relaxations along the path, in VASP, 3 runs (16 atoms): 1,315 to 2,651 s each on 32 vCPUs (AMD EPYC, Intel Xeon).", "r²SCAN single point at the peak, and a trial of moments, in VASP (16 atoms): 1,081 s on 32 vCPUs (AMD EPYC).", "r²SCAN phonons and stiffness of the unstrained crystal, in VASP (16 atoms): 7,129 s on 32 vCPUs (AMD EPYC).", "r²SCAN phonons and stiffness of the strained crystal, in VASP (16 atoms): 7,953 s on 32 vCPUs (AMD EPYC).", "PBEsol relaxation of the crystal, in VASP (16 atoms): 591 s on 32 vCPUs (AMD EPYC).", "PBEsol relaxations along the path, in VASP, 2 runs (16 atoms): 496 to 1,301 s each on 32 vCPUs (AMD EPYC, Intel Xeon).", "RPBE relaxation of the crystal, in VASP (16 atoms): 1,046 s on 32 vCPUs (AMD EPYC).", "RPBE relaxations along the path, in VASP, 2 runs (16 atoms): 1,094 to 1,309 s each on 32 vCPUs (AMD EPYC)."]}